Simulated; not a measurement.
{"property": "how strain changes a point defect's energies", "host": "4H-SiC", "formula": "SiC", "defect": "Be on a site of Si paired with N on a site of C", "symbol": "Be_Si–N_C", "method": "Plane-wave PAW DFT, in a supercell of 400 sites with one k-point at Γ, Gaussian smearing of 0.01 eV and no symmetry, at 0 K and without vibrations, dispersion or spin–orbit coupling. Each charge starts from its own lowest site, structure and spin, which a search of many sites, rebonded shapes and random moves had found in r²SCAN and HSE06, without strain and with an older build. HSE06 relaxed the atoms to 0.005 eV/Å without strain, and to 0.01 at each strain of the series. DD-r²SCAN and r²SCAN each moved the atoms again, without strain. Each method has its own lattice and elastic constants, and its cutoff's middle is 510 eV in HSE06, 570 eV in DD-r²SCAN and 570 eV in r²SCAN. DD-r²SCAN is a dielectric-dependent global hybrid on r²SCAN, whose 15.1% of exact exchange is the inverse of r²SCAN's optical permittivity. G₀W₀ gives only the slope of the host's gap, on r²SCAN's orbitals and lattice and among 6×6×2 k-points. Each relaxed cell was searched for lower electronic states, with an open shell's net spin held. A strained one starts from the unstrained structure and magnetic order, so another form may come lower under strain. Dipoles come from the stress less the perfect supercell's, averaged over the defect's own symmetry. Charged formation energies have Kumagai and Oba's correction, with r²SCAN's static permittivity and its slope in the strain. Their dipoles take the band edge's own slope, in place of the program's estimated offset.", "known_error": "Against measurements, and as a share of their mean size, HSE06 missed the volumes of 12 dopants in Si, Ge, GaAs and diamond by 20% on average, the pressure shifts of 16 levels in Si, Ge, GaAs and InP by 19%, and the traceless dipoles of 6 defects in Si and diamond by 26%, with every clear sign right. Most of those levels' shifts are largely the band's own. No other host was checked, and so no oxide or nitride.", "definitions": "Strain and stress are positive in tension. The conventional cell's a lies along x and its b in the plane of x and y, and tensors are listed as xx, yy, zz, yz, xz and xy. The elastic dipole is minus the formation energy's slope in the strain, with the atoms' chemical potentials fixed. The relaxation volume is that energy's slope in the pressure, where 1 Å³ is 6.24 meV/GPa. It's the crystal's change of volume at a fixed number of sites. An atom's listed neighbours are only its nearest, and may leave out bonds that are over about a tenth longer. A charged defect's values depend on where its electrons go, and have the Fermi level tied to the valence band's top unless they name the conduction band. Where a strain splits either edge, dipoles and slopes take its mean, while the series takes the highest valence state and the lowest conduction one. Under biaxial strain the crystal is a film on the named plane with a free face, and under uniaxial stress a bar along the named direction with free sides, both by linear elasticity. Slopes are for the printed orientation under each equivalent plane or direction. The series takes at each sign the one that lowers the energy most, as if the defect could turn. Each charge is oriented and turned by itself, so the difference of two charges' printed slopes needn't be a level's. The values hold only for the printed form and its copies under the host's symmetry. Any form on an unlike site or along an unlike bond (basal instead of along c, or the reverse) wasn't strained, though it can lie close in energy and have slopes of the other sign.", "notes": [], "host_crystal": {"space_group": "P6_3mc", "a_b_c_Å": {"HSE06": [3.073, 3.073, 10.056], "DD-r²SCAN": [3.069, 3.069, 10.048], "r²SCAN": [3.078, 3.078, 10.077]}, "volume_per_atom_Å3": {"HSE06": 10.28, "DD-r²SCAN": 10.25, "r²SCAN": 10.33}, "bulk_modulus_GPa": {"HSE06": 232, "DD-r²SCAN": 235, "r²SCAN": 227}, "elastic_constants_in_HSE06_GPa": {"C11": 528, "C12": 115, "C13": 57, "C33": 577, "C44": 171, "C66": 207}, "band_gap_eV": {"HSE06": 3.15, "DD-r²SCAN": 3.51, "r²SCAN": 2.61}, "gap_under_pressure_meV_per_GPa": {"HSE06": 2.3, "DD-r²SCAN": 3.0, "r²SCAN": 2.3, "G₀W₀": 4.4}, "dipole_to_add_per_unit_charge_for_the_conduction_band_in_HSE06_eV": [-2.6, -2.6, 6.8, 0.0, 0.0, 0.0]}, "states": [{"charge": 0, "net_spin_μB": 1, "structure_in_HSE06": {"point_group_within_0.04_Å": "m", "in_words": "One Be has 2 C at 1.81 Å and 1 N at 1.88 Å, and lies 0.20 Å from a site of Si, which in the perfect crystal has 4 neighbours at a mean 1.89 Å. One N has 3 Si at 1.84 Å and 1 Be at 1.88 Å, and lies on a site of C, which in the perfect crystal has 4 neighbours at a mean 1.88 Å. The largest moments, in μB, are 0.42 on C.", "nearest_atoms_Å": ["Be 0.00 -0.09 -0.94", "N 0.00 0.09 0.94", "C 1.53 -0.77 -1.61", "C -1.53 -0.77 -1.61", "Si 1.52 -0.78 1.50", "Si -1.52 -0.78 1.50", "Si 0.00 1.85 1.50", "C 0.00 1.99 -1.68"]}, "Bader_charges_and_volumes_in_HSE06": "Be +1.67 e and 2.0 Å³; N -2.40 e and 15.1 Å³; the perfect host's C -2.87 e and 16.3 Å³; the perfect host's Si +2.87 e and 4.3 Å³", "elastic_dipole_eV": {"HSE06": [-4.0, -8.2, -3.1, -0.6, 0.0, 0.0], "DD-r²SCAN": [-3.9, -7.7, -3.0, -0.7, 0.0, 0.0], "r²SCAN": [-3.9, -10.0, -2.6, -0.3, 0.0, 0.0]}, "relaxation_volume_Å3": {"HSE06": -3.5, "DD-r²SCAN": -3.3, "r²SCAN": -3.9}, "slopes_of_the_formation_energy": {"meV_per_%_of_biaxial_strain": {"(0 0 1)": {"HSE06": 116, "DD-r²SCAN": 110, "r²SCAN": 133}}, "meV_per_%_of_strain_under_uniaxial_stress": {"[1 0 0]": {"HSE06": 20, "DD-r²SCAN": 21, "r²SCAN": 17}, "[1 1 0], [0 1 0]": {"HSE06": 58, "DD-r²SCAN": 55, "r²SCAN": 72}}}}, {"charge": -1, "net_spin_μB": 0, "structure_in_HSE06": {"point_group_within_0.1_Å": "3m", "in_words": "One Be has 3 C at 1.85 Å and 1 N at 2.09 Å, and lies on a site of Si, which in the perfect crystal has 4 neighbours at a mean 1.89 Å. One N has 3 Si at 1.81 to 1.82 Å and 1 Be at 2.09 Å, and lies on a site of C, which in the perfect crystal has 4 neighbours at a mean 1.88 Å.", "nearest_atoms_Å": ["Be 0.00 0.00 -1.04", "N 0.00 0.00 1.04", "Si 1.51 -0.87 1.55", "Si -1.51 -0.87 1.55", "Si 0.00 1.74 1.55", "C 1.53 -0.89 -1.57", "C 0.00 1.77 -1.57", "C -1.53 -0.89 -1.57"]}, "Bader_charges_and_volumes_in_HSE06": "Be +1.67 e and 1.9 Å³; N -2.39 e and 15.1 Å³", "elastic_dipole_eV": {"HSE06": [-7.6, -7.6, -1.3, 0.0, 0.0, 0.0], "DD-r²SCAN": [-7.5, -7.5, -0.9, 0.0, 0.0, 0.0], "r²SCAN": [-7.5, -7.5, -1.0, 0.0, 0.0, 0.0]}, "relaxation_volume_Å3": {"HSE06": -3.8, "DD-r²SCAN": -3.6, "r²SCAN": -3.7}, "relaxation_volume_with_the_Fermi_level_at_the_conduction_band_Å3": {"HSE06": -4.1, "DD-r²SCAN": -4.1, "r²SCAN": -4.1}, "slopes_of_the_formation_energy": {"meV_per_%_of_biaxial_strain": {"(0 0 1)": {"HSE06": 149, "DD-r²SCAN": 148, "r²SCAN": 148}}, "meV_per_%_of_strain_under_uniaxial_stress": {"[1 0 0], [1 1 0], [0 1 0]": {"HSE06": 59, "DD-r²SCAN": 59, "r²SCAN": 59}}}}], "levels": [{"transition": "(0/-1)", "above_the_valence_band_eV": {"HSE06": 0.55, "DD-r²SCAN": 0.71, "r²SCAN": 0.29}, "growth_of_its_distance_from_the_valence_band_meV_per_GPa": {"HSE06": -2, "DD-r²SCAN": -2, "r²SCAN": 1}, "growth_of_its_distance_from_the_conduction_band_meV_per_GPa": {"HSE06": 4, "DD-r²SCAN": 5, "r²SCAN": 1}}], "agreement_of_the_methods": "Each of the defect's volumes and slopes has 3 methods. Of the 9 that aren't close to zero, they agree on every sign, and their range is a median 15% of the largest size.", "series_in_HSE06": {"hydrostatic_pressure": {"volume_change_%": [-1.5, 0.0, 1.5], "pressure_GPa": [3.6, 0.0, -3.38], "band_gap_eV": [3.153, 3.146, 3.138], "charge_0": {"change_in_formation_energy_meV": [-81, 0, 72], "mean_distance_from_Be_to_its_2_nearest_C_Å": [1.799, 1.806, 1.813], "mean_distance_from_N_to_its_3_nearest_Si_Å": [1.836, 1.844, 1.853]}, "charge_-1": {"change_in_formation_energy_meV": [-87, 0, 77], "mean_distance_from_Be_to_its_3_nearest_C_Å": [1.84, 1.848, 1.857], "mean_distance_from_N_to_its_3_nearest_Si_Å": [1.81, 1.816, 1.821]}, "(0/-1)_above_the_valence_band_eV": [0.545, 0.551, 0.557]}, "biaxial_strain_on_(0 0 1)": {"strain_%": [-2.0, -1.0, 0.0, 1.0, 2.0], "stress_GPa": [-13.7, -6.58, 0.0, 6.06, 11.62], "volume_change_per_unit_strain": 1.8, "band_gap_eV": [2.986, 3.073, 3.146, 3.145, 3.042], "rise_of_the_valence_top_beyond_its_mean_slope_meV": [13, 3, 0, 64, 161], "charge_0": {"change_in_formation_energy_meV": [-292, -131, 0, 100, 171], "mean_distance_from_Be_to_its_2_nearest_C_Å": [1.783, 1.795, 1.806, 1.817, 1.829], "mean_distance_from_N_to_its_3_nearest_Si_Å": [1.812, 1.828, 1.844, 1.862, 1.879]}, "charge_-1": {"change_in_formation_energy_meV": [-341, -160, 0, 78, 107], "mean_distance_from_Be_to_its_3_nearest_C_Å": [1.804, 1.826, 1.848, 1.873, 1.897], "mean_distance_from_N_to_its_3_nearest_Si_Å": [1.787, 1.801, 1.816, 1.831, 1.847]}, "(0/-1)_above_the_valence_band_eV": [0.503, 0.523, 0.551, 0.529, 0.487]}, "uniaxial_stress_along_[1 0 0]_unless_another_is_named": {"strain_%": [-1.0, 0.0, 1.0], "stress_GPa": [-5.12, 0.0, 4.87], "volume_change_per_unit_strain": 0.71, "band_gap_eV": [3.04, 3.146, 3.069], "rise_of_the_valence_top_beyond_its_mean_slope_meV": [55, 0, 50], "charge_0": {"direction": ["[1 1 0]", null, "[1 0 0]"], "change_in_formation_energy_meV": [-71, 0, 19], "mean_distance_from_Be_to_its_2_nearest_C_Å": [1.807, 1.806, 1.819], "mean_distance_from_N_to_its_3_nearest_Si_Å": [1.837, 1.844, 1.851]}, "charge_-1": {"change_in_formation_energy_meV": [-116, 0, 6], "mean_distance_from_Be_to_its_3_nearest_C_Å": [1.84, 1.848, 1.858], "mean_distance_from_N_to_its_3_nearest_Si_Å": [1.81, 1.816, 1.822]}, "(0/-1)_above_the_valence_band_eV": [0.506, 0.551, 0.539]}}, "run_times": ["HSE06 relaxation and search for lower states of the perfect supercell, in the DFT code (400 atoms): 40 s on one H200.", "HSE06 relaxation and search for lower states, in the DFT code, 2 runs (400 atoms): 41 to 45 s each on one H100.", "HSE06 relaxations and searches for lower states under strain of the perfect supercell, in the DFT code, 2 runs (400 atoms): 72 to 78 s each on one H200.", "HSE06 relaxations and searches for lower states under strain of the perfect supercell, in the DFT code, 2 runs (400 atoms): 73 to 140 s each on one H100.", "HSE06 relaxations and searches for lower states under strain, in the DFT code, 2 runs (400 atoms): 275 to 292 s each on one H100.", "DD-r²SCAN relaxation and search for lower states of the perfect supercell, in the DFT code (400 atoms): 55 s on one H200.", "DD-r²SCAN relaxation and search for lower states, in the DFT code, 2 runs (400 atoms): 61 to 62 s each on one H100.", "r²SCAN relaxation and search for lower states of the perfect supercell, in the DFT code (400 atoms): 135 s on 16 vCPUs (AMD EPYC).", "r²SCAN relaxation and search for lower states, in the DFT code, 2 runs (400 atoms): 296 to 541 s each on 16 vCPUs (AMD EPYC 9755, Intel Xeon 6975P-C)."]}